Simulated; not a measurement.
{"formula": "Y6NiRh", "space_group": "Pmc2_1", "property": "orbital make-up of the electronic states", "method": {"name": "r²SCAN, with Löwdin's projections of the states", "program": "our DFT code", "known_error": "In our tests on 61 crystals, our DFT code and VASP agreed within 0.05 eV on a centre and 1 point on a share nine times in ten, but another choice of orbitals often changes a share by 10 to 60% of itself, and typically moves a centre by 0.1 eV, or by 0.3 for an early metal's d and 0.7 for a metal's p."}, "notes": ["Our DFT code projects the states on free atoms' orbitals, made orthogonal by Löwdin's method, and our own script averages over energy, so counts and shares are approximate.", "A shell's centre is the mean energy of the middle 80% of its filled states, over all its element's atoms, and its marks are the means around their 10% and 90% points. Its count includes its share of the bonds, so a formally empty shell has one too.", "Energies are from the Fermi level, and states are counted down to −12 eV, or −17 for Y 4d. A shell may have gaps between its marks, so its centre is a mean and needn't be a level. Weight in a distant band can pull a mark far out, and the centre too.", "Densities of states are of both spins, and are converged to about 5%, except beside narrow peaks and in dips. Those at the Fermi level are averaged over about 0.1 eV, so beside a steep edge they take in its tail.", "The rest of the states lies in shells that aren't named, such as most elements' outer s, or in no orbital, as between the atoms. Most metals' empty p shells aren't projected on, so their neighbours' counts and shares take in part of that weight.", "The d shell of Y is wide enough to take in part of the neighbours' states, so its weight in the filled states and at the Fermi level can be too high."], "caution": "The crystal's structure or ground state is in some doubt; see the notes after the results.", "structure": {"cell": {"a": 9.708, "b": 6.358, "c": 7.001}, "sites": [["Y", "2a", 0, 0.1064, 0], ["Y", "2b", 0.5, 0.3899, 0.0751], ["Y", "4c", 0.1817, 0.4285, 0.3654], ["Y", "4c", 0.3153, 0.0718, 0.7099], ["Ni", "2a", 0, 0.3075, 0.6534], ["Rh", "2b", 0.5, 0.1961, 0.4201]], "relaxed_in": "r²SCAN", "starting_structure": "a guess, made by putting other elements into another crystal's structure, and relaxing or resizing it with learned potentials"}, "values": {"filled_shells": {"Y 4d": {"electrons_per_atom": 2.0, "centre_eV": -1.4, "lower_mark_eV": -3.0, "upper_mark_eV": -0.2}, "Ni 3d": {"electrons_per_atom": 8.9, "centre_eV": -2.02, "lower_mark_eV": -2.4, "upper_mark_eV": -1.5}, "Rh 4d": {"electrons_per_atom": 8.4, "centre_eV": -2.68, "lower_mark_eV": -3.1, "upper_mark_eV": -1.9}}, "states_at_the_fermi_level_per_eV_per_atom": 0.94, "mean_states_per_eV_per_atom_in_ranges_from_the_fermi_level": {"−1.5 to 0 eV": 0.79, "−0.3 to 0 eV": 1.04, "0 to 0.3 eV": 0.89, "0 to 1.5 eV": 1.13}, "shares_at_the_fermi_level_percent": {"Y 4d": 76, "Ni 3d": 4, "Rh 4d": 3, "the rest": 16}, "states_at_the_fermi_level_per_eV_per_atom_of_its_element": {"Y 4d": 0.96, "Ni 3d": 0.31, "Rh 4d": 0.23}}, "ground_state": {"method": "r²SCAN", "program": "our DFT code", "energy_above_hull_meV_per_atom": 4, "magnetic_order": "ferromagnetic"}, "notes_on_the_results": {"notes": ["Within 1.5 eV of the Fermi level the density of states, per eV and atom and averaged over about 0.1 eV, is highest (1.41) at +1.00 eV. Within 1.5 eV of the Fermi level it is lowest (0.48) at −1.10 eV.", "The remaining notes are on the crystal's structure and ground state.", "DFT often gives a metal weak moments that the real one lacks, so this one's may not be real."]}, "run_times": {"this_property": ["Our DFT code, r²SCAN single point with density of states (16 atoms, 120 k-points, 770-point k-mesh for the density of states, spin-polarised): 4.8 min on 16 vCPUs (AMD EPYC)."]}}